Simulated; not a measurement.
{"series": "Ordered monolayers: R = 11-aminoundecyl; bare Cu₂O(111); 4.84 molecules per nm²", "what_changes": "the head", "about": "These values are gathered from the members' own records, and the series may have further members that aren't given here. A pair of members is compared in the methods that have both. The methods disagree on it if two put it in opposite orders, each by more than any stated margin, and it's otherwise too close to tell if one is within that margin. Signs are counted likewise. A percentage is null where the mean size is within the margin. Agreement between methods doesn't show that they're right.", "quantities": [{"quantity": "the energy of the equation, per molecule, in eV", "methods_and_checks": ["Plane-wave PAW DFT in VASP 6.6.1, at 0 K with no vibrations. rev-vdW-DF2 relaxed the structures, and r²SCAN+rVV10, optB88-vdW and BEEF-vdW are single points on those. These calculations missed our marks against measured monolayers, as their changes of work function are off by 69 to 87%, mostly too negative, and their energies are unchecked. A second, harder search of 55 random layers found a packing over 0.1 eV lower for 3 of them, by up to 0.3 eV (16%). It moved their changes of work function, which depend strongly on the packing, by about 0.14 eV (12%) on average, and by up to 1.6 eV."], "members": [{"member": "R–COOH → RCOO* + H*", "note": "Not every molecule has a bond to the face, going by distances. Protons moved as it relaxed. In each cell the molecules have given 2 to the face, where by the equation they give 3. The values are of the relaxed structure. One of the face's Cu has moved by 1.3 Å under the layer, and the values include that change of the face.", "rev-vdW-DF2": -2.23, "r²SCAN+rVV10": -2.35, "optB88-vdW": -2.73, "BEEF-vdW": -1.82}, {"member": "R–PO(OH)₂ → RPO₃H* + H*", "note": "Not every molecule has a bond to the face, going by distances. Protons moved as it relaxed. In each cell the molecules have given 2 to the face, where by the equation they give 3. The values are of the relaxed structure. One of the face's Cu has moved by 1.0 Å under the layer, and the values include that change of the face.", "rev-vdW-DF2": -2.86, "r²SCAN+rVV10": -3.08, "optB88-vdW": -3.41, "BEEF-vdW": -2.18}, {"member": "R–SH → RS* + H*", "note": "The molecules have pulled 2 Cu a cell out of the face, so they may go on to etch it.", "rev-vdW-DF2": -2.62, "r²SCAN+rVV10": -2.77, "optB88-vdW": -3.06, "BEEF-vdW": -2.17}], "agreement": {"margin": 0.1, "all methods": {"on_each_member's_sign": {"agree": 3, "disagree": 0}, "on_each_pair's_order": {"agree": 2, "disagree": 0, "too_close_to_tell": 1}}, "r²SCAN+rVV10 against rev-vdW-DF2": {"on_each_member's_sign": {"agree": 3, "disagree": 0}, "on_each_pair's_order": {"agree": 3, "disagree": 0}, "mean_difference": -0.163, "mean_absolute_difference_as_percent_of_the_mean_size": 6.4, "mean_absolute_difference_in_changes_between_members_as_percent_of_their_mean_size": 15.9}, "optB88-vdW against rev-vdW-DF2": {"on_each_member's_sign": {"agree": 3, "disagree": 0}, "on_each_pair's_order": {"agree": 3, "disagree": 0}, "mean_difference": -0.497, "mean_absolute_difference_as_percent_of_the_mean_size": 19.3, "mean_absolute_difference_in_changes_between_members_as_percent_of_their_mean_size": 17.5}, "BEEF-vdW against rev-vdW-DF2": {"on_each_member's_sign": {"agree": 3, "disagree": 0}, "on_each_pair's_order": {"agree": 2, "disagree": 0, "too_close_to_tell": 1}, "mean_difference": 0.513, "mean_absolute_difference_as_percent_of_the_mean_size": 20.0, "mean_absolute_difference_in_changes_between_members_as_percent_of_their_mean_size": 42.9}}}, {"quantity": "the change of work function, in eV", "methods_and_checks": ["Plane-wave PAW DFT in VASP 6.6.1, at 0 K with no vibrations. rev-vdW-DF2 relaxed the structures, and r²SCAN+rVV10, optB88-vdW and BEEF-vdW are single points on those. These calculations missed our marks against measured monolayers, as their changes of work function are off by 69 to 87%, mostly too negative, and their energies are unchecked. A second, harder search of 55 random layers found a packing over 0.1 eV lower for 3 of them, by up to 0.3 eV (16%). It moved their changes of work function, which depend strongly on the packing, by about 0.14 eV (12%) on average, and by up to 1.6 eV."], "members": [{"member": "R–COOH → RCOO* + H*", "note": "Not every molecule has a bond to the face, going by distances. Protons moved as it relaxed. In each cell the molecules have given 2 to the face, where by the equation they give 3. The values are of the relaxed structure. One of the face's Cu has moved by 1.3 Å under the layer, and the values include that change of the face.", "rev-vdW-DF2": -2.38, "r²SCAN+rVV10": -2.42, "optB88-vdW": -2.36, "BEEF-vdW": -2.21}, {"member": "R–PO(OH)₂ → RPO₃H* + H*", "note": "Not every molecule has a bond to the face, going by distances. Protons moved as it relaxed. In each cell the molecules have given 2 to the face, where by the equation they give 3. The values are of the relaxed structure. One of the face's Cu has moved by 1.0 Å under the layer, and the values include that change of the face.", "rev-vdW-DF2": -1.6, "r²SCAN+rVV10": -1.61, "optB88-vdW": -1.59, "BEEF-vdW": -1.44}, {"member": "R–SH → RS* + H*", "note": "The molecules have pulled 2 Cu a cell out of the face, so they may go on to etch it.", "rev-vdW-DF2": -1.52, "r²SCAN+rVV10": -1.55, "optB88-vdW": -1.51, "BEEF-vdW": -1.42}], "agreement": {"margin": 0.3, "all methods": {"on_each_member's_sign": {"agree": 3, "disagree": 0}, "on_each_pair's_order": {"agree": 2, "disagree": 0, "too_close_to_tell": 1}}, "r²SCAN+rVV10 against rev-vdW-DF2": {"on_each_member's_sign": {"agree": 3, "disagree": 0}, "on_each_pair's_order": {"agree": 2, "disagree": 0, "too_close_to_tell": 1}, "mean_difference": -0.0267, "mean_absolute_difference_as_percent_of_the_mean_size": 1.5, "mean_absolute_difference_in_changes_between_members_as_percent_of_their_mean_size": 3.5}, "optB88-vdW against rev-vdW-DF2": {"on_each_member's_sign": {"agree": 3, "disagree": 0}, "on_each_pair's_order": {"agree": 2, "disagree": 0, "too_close_to_tell": 1}, "mean_difference": 0.0133, "mean_absolute_difference_as_percent_of_the_mean_size": 0.7, "mean_absolute_difference_in_changes_between_members_as_percent_of_their_mean_size": 1.2}, "BEEF-vdW against rev-vdW-DF2": {"on_each_member's_sign": {"agree": 3, "disagree": 0}, "on_each_pair's_order": {"agree": 2, "disagree": 0, "too_close_to_tell": 1}, "mean_difference": 0.143, "mean_absolute_difference_as_percent_of_the_mean_size": 7.8, "mean_absolute_difference_in_changes_between_members_as_percent_of_their_mean_size": 8.1}}}]}